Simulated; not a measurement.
{"formula": "FrRb4F5", "space_group": "C2/m", "property": "orbital make-up of the electronic states", "method": {"name": "r²SCAN, with Löwdin's projections of the states", "program": "our DFT code", "known_error": "In our tests on 61 crystals, our DFT code and VASP agreed within 0.05 eV on a centre and 1 point on a share nine times in ten, but another choice of orbitals often changes a share by 10 to 60% of itself, and typically moves a centre by 0.1 eV, or by 0.3 for an early metal's d and 0.7 for a metal's p."}, "notes": ["Our DFT code projects the states on free atoms' orbitals, made orthogonal by Löwdin's method, and our own script averages over energy, so counts and shares are approximate.", "A shell's centre is the mean energy of the middle 80% of its filled states, over all its element's atoms, and its marks are the means around their 10% and 90% points. Its count includes its share of the bonds, so a formally empty shell has one too.", "What a shell has below the lowest energy that is counted, as in the 2s bands of N, O and F, is left out, so its count can be short.", "Energies are from the valence-band top, and states are counted down to −12 eV, or −17 for Rb 4p. A shell may have gaps between its marks, so its centre is a mean and needn't be a level. Weight in a distant band can pull a mark far out, and the centre too.", "The shares of the highest filled and the lowest empty state are means over any states that are degenerate with them. Those within 0.3 eV can differ, since a flatter band nearby can outweigh that state.", "These states are calculated without spin–orbit coupling, which would split Rb 4p.", "The remaining notes are on the crystal's structure and ground state.", "Nearly all the compounds of Fr from which the hull is built are copies of like elements' compounds, so a missing competing phase is likelier than usual.", "The gap of a halide in r²SCAN is typically 25 to 35% too narrow, by our tests.", "With spin–orbit coupling a gap in r²SCAN is usually too narrow, so it needn't be nearer the real one than the gap without."], "caution": "Some of these results are doubtful; see the notes after them.", "values": {"filled_shells": {"Rb 4p": {"electrons_per_atom": 6.0, "centre_eV": -7.6, "lower_mark_eV": -7.9, "upper_mark_eV": -7.4}, "F 2p": {"electrons_per_atom": 5.8, "centre_eV": -0.45, "lower_mark_eV": -0.7, "upper_mark_eV": -0.1}}, "shares_within_0.3_eV_of_the_valence_band_top_percent": {"F 2p": 92, "the rest": 8}, "shares_within_0.3_eV_of_the_conduction_band_bottom_percent": {"F 2p": 1, "the rest": 99}, "shares_of_the_highest_filled_state_percent": {"F 2p": 90, "the rest": 10}, "shares_of_the_lowest_empty_state_percent": {"the rest": 100}}, "structure": {"cell": {"a": 13.472, "b": 4.064, "c": 9.953, "beta": 119.44}, "sites": [["Fr", "2a", 0, 0, 0], ["Rb", "4i", 0.2006, 0, 0.7938], ["Rb", "4i", 0.4014, 0, 0.5969], ["F", "2c", 0, 0, 0.5], ["F", "4i", 0.2048, 0, 0.3133], ["F", "4i", 0.3904, 0, 0.1096]], "relaxed_in": "r²SCAN", "starting_structure": "a guess, made by putting other elements into another crystal's structure, with its cell estimated from like compounds, by learned potentials and a fit to DFT's volumes"}, "ground_state": {"method": "r²SCAN", "program": "our DFT code", "energy_above_hull_meV_per_atom": 10, "magnetic_order": "none"}, "notes_on_the_results": {"notes": ["The highest energy at which Rb 4p holds most of the states is −7.34 eV, and the next band begins 2.35 eV above that.", "The rest of the states lies in shells that aren't named, such as most elements' outer s, or in no orbital, as between the atoms. At the conduction-band bottom it is so large that the named shells are a poor description. Most metals' empty p shells aren't projected on, so their neighbours' counts and shares take in part of that weight."]}, "run_times": {"this_property": ["Our DFT code, r²SCAN single point with density of states (10 atoms, 7×7×7 k-mesh, 15×15×15 k-mesh for the density of states): 99 s on 16 vCPUs (Intel Xeon)."]}}